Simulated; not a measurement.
{"formula": "VTe3", "space_group": "P2_1/m", "property": "magnetic ground state among collinear orders", "method": {"name": "r²SCAN+rVV10", "program": "dft", "known_error": "On metals of V to Ni other than oxides and halides in our tests, it told rightly whether a magnet has a net moment or is an antiferromagnet in 82 of 96, made strong magnets' net moments 14% too large on average, and gave moments to 13 of 22 that have no magnetic order. Its competing phases and elements may have used any of our builds. Put on one zero, their energies agreed within 0.13 meV per atom in nine of ten, but about one magnetic run in fifty ended in another state."}, "notes": ["The moments are spins alone, and a site's is that within a sphere whose radius is about 0.4 of its atom's shortest bond.", "A label such as V1 counts that element's sites, in the structure's order.", "The values with spin–orbit coupling rest on a further run, with no atom moved and the spins started along c. All the others leave it out.", "Plain r²SCAN's moments in the antiferromagnetic metals that we tested were about right where the measured ones are large, but 1 to 2 μB too high where those are about 2 μB or less. Plain r²SCAN also gives moments, small or large, to many metals that have no magnetic order."], "caution": "Some of these results are doubtful; see the notes after them.", "structure": {"cell": {"a": 10.883, "b": 3.689, "c": 17.422, "beta": 107.84}, "sites": [["V", "2e", 0.0256, 0.25, 0.383], ["V", "2e", 0.3255, 0.25, 0.0186], ["V", "2e", 0.3671, 0.25, 0.6836], ["Te", "2e", 0.1234, 0.25, 0.5628], ["Te", "2e", 0.4353, 0.25, 0.2435], ["Te", "2e", 0.4795, 0.25, 0.9179], ["Te", "2e", 0.5446, 0.25, 0.4075], ["Te", "2e", 0.772, 0.25, 0.5836], ["Te", "2e", 0.7803, 0.25, 0.2627], ["Te", "2e", 0.8342, 0.25, 0.0835], ["Te", "2e", 0.8179, 0.25, 0.9224], ["Te", "2e", 0.94, 0.25, 0.7325]], "relaxed_in": "r²SCAN+rVV10", "starting_structure": "a guess, made by putting other elements into a known structure and scaling its cell"}, "values": {"magnetic_order": "antiferromagnetic", "kind_of_order_is_decided_in_this_method": true, "net_moment_μB_per_formula_unit": 0.0, "site_moments_μB": {"V1": [1.52, -1.52], "V2": [1.74, -1.74], "V3": [1.89, -1.89], "Te6": [0.04, -0.04]}, "with_spin_orbit": {"sizes_of_spin_moments_μB": {"V": {"from": 1.53, "to": 1.9}}}, "without_it_on_the_same_k_points": {"sizes_of_spin_moments_μB": {"V": {"from": 1.52, "to": 1.89}}}, "list_of_orders": [{"order": "the ground state's order (spins opposed in all of the V1–V1 pairs at 3.75 Å, half of the V2–V2 pairs at 4.48 Å, half of the V1–V1 pairs at 4.63 Å, all of the V1–V3 pairs at 5.40 Å and all of the V2–V3 pairs at 5.98 Å)", "energy_meV_per_magnetic_atom": -22}, {"order": "spins opposed in all of the V1–V1 pairs at 3.75 Å, half of the V2–V2 pairs at 4.48 Å, half of the V1–V1 pairs at 4.63 Å, all of the V1–V3 pairs at 5.40 Å and none of the V2–V3 pairs at 5.98 Å", "energy_meV_per_magnetic_atom": -22}, {"order": "spins opposed in all of the V1–V1 pairs at 3.75 Å, half of the V2–V2 pairs at 4.48 Å, half of the V1–V1 pairs at 4.63 Å, none of the V1–V3 pairs at 5.40 Å and all of the V2–V3 pairs at 5.98 Å", "energy_meV_per_magnetic_atom": -17.5}, {"order": "parallel spins", "energy_meV_per_magnetic_atom": 0}]}, "ground_state": {"method": "r²SCAN+rVV10", "program": "dft", "energy_above_hull_meV_per_atom": 119}, "notes_on_the_results": {"notes": ["By their coarse meshes of k-points, the list's energies can be several meV off.", "The crystal's relaxation moved far from the starting structure.", "Another structure of this formula, one built by analogy with a form of CrTe₃, in space group P2_1/c, lies 62 meV per atom below the crystal.", "Spins are opposed in all of the V1–V1 pairs at 3.69 Å and in all of the V2–V2 pairs at 3.69 Å.", "This is the lowest state found from 45 collinear starts. The list's distances and energies, per V, are from rougher runs with fewer k-points, on the structure relaxed from parallel spins. With the two compared states relaxed and with the full k-points, this state lies 35 meV per V below parallel spins. The list leaves out further states, from −14.3 up.", "In its magnetic order, a distortion strains the crystal by up to 0.4% and shifts atoms by up to 0.03 Å, which is averaged out in the structure that is given."]}}